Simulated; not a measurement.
{"series": "Core-level shifts of the host's atoms around a guest on a site of Ti next to Ga on a site of Ti in rutile TiO₂", "what_changes": "the guest and the charge, and with them at times the shape or the kind of site", "about": "These values are gathered from the members' own records, and the series may have further members that aren't given here. A pair of members is compared in the methods that have both. The methods disagree on it if two put it in opposite orders, each by more than any stated margin, and it's otherwise too close to tell if one is within that margin. Signs are counted likewise. A percentage is null where the mean size is within the margin. Agreement between methods doesn't show that they're right.", "quantities": [{"quantity": "the O 1s shift of any O that is bonded to H, or else of the defect's own O, or else of the one whose bonds it changes most, or if our count of bonds finds none, of the one within 5.5 Å that has the largest initial-state shift, against its own site in the perfect crystal (or, if it's on none, the mean of the sites), in eV", "methods_and_checks": ["Each is a ΔSCF shift in VASP, with a whole core hole, on r²SCAN's structure in a cell of 144 sites, and is positive for a higher binding energy. A small v is a vacancy. This method missed its lab check: r²SCAN's shifts of hosts' atoms were a mean 56% off those measured for the same bonds at surfaces, at interfaces and in films, mostly too large at charged defects and too small at neutral ones, and its shifts of guests were 89% off. That of Si–H in silicon had the wrong sign, and no metal's line was checked."], "members": [{"member": "Al_Ti–Ga_Ti(-2)", "note": "The O is on or near a site of its own, 1.9 Å from the nearest part of the defect, and has 1 Ti at 1.85 Å, 1 Al at 1.89 Å and 1 Ga at 1.97 Å.", "r²SCAN": 0.01, "HSE06": -0.07, "PBEsol": 0.06}, {"member": "Ga_Ti–Ga_Ti(-2)", "note": "The O is on or near a site of its own, 2.0 Å from the nearest part of the defect, and has 1 Ti at 1.85 Å and 2 Ga at 1.95 Å.", "r²SCAN": 0.01, "HSE06": -0.07, "PBEsol": 0.07}], "agreement": {"margin": 0.1, "all methods": {"on_each_member's_sign": {"agree": 0, "disagree": 0, "too_close_to_tell": 2}, "on_each_pair's_order": {"agree": 0, "disagree": 0, "too_close_to_tell": 1}}, "HSE06 against r²SCAN": {"on_each_member's_sign": {"agree": 0, "disagree": 0, "too_close_to_tell": 2}, "on_each_pair's_order": {"agree": 0, "disagree": 0, "too_close_to_tell": 1}, "mean_difference": -0.08, "mean_absolute_difference_as_percent_of_the_mean_size": null, "mean_absolute_difference_in_changes_between_members_as_percent_of_their_mean_size": null}, "PBEsol against r²SCAN": {"on_each_member's_sign": {"agree": 0, "disagree": 0, "too_close_to_tell": 2}, "on_each_pair's_order": {"agree": 0, "disagree": 0, "too_close_to_tell": 1}, "mean_difference": 0.055, "mean_absolute_difference_as_percent_of_the_mean_size": null, "mean_absolute_difference_in_changes_between_members_as_percent_of_their_mean_size": null}}}]}